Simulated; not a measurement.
{"series": "Adsorption of the halogens on Si(100)-(2×1), with one Cl on each dimer atom", "what_changes": "the halogen", "about": "These values are gathered from the members' own records, and the series may have further members that aren't given here. A pair of members is compared in the methods that have both. The methods disagree on it if two put it in opposite orders, each by more than any stated margin, and it's otherwise too close to tell if one is within that margin. Signs are counted likewise. A percentage is null where the mean size is within the margin. Agreement between methods doesn't show that they're right.", "quantities": [{"quantity": "adsorption energy, in eV", "methods_and_checks": ["Plane-wave PAW DFT, with one adsorbate in a periodic slab's cell. A learned potential proposed the poses, r²SCAN+rVV10 relaxed the best, and the other functionals took its lowest structure, which they relaxed again on metals and left as it was elsewhere, so another form may be lower in them. Each value is for the lowest structure found in which the adsorbate stays whole, counted from the clean slab and the free adsorbate, and is negative for binding. A member that reacted in every start, or in effect in its lowest structure, is missing. Reactions weren't searched for and no barrier was calculated, so a member with no remark on a lower product may be only metastable too. Members can also differ in their cell, as each one's coverage shows, and unlike surfaces in their slab's thickness and in how fully they're ended."], "members": [{"member": "F2", "note": "0.8 per nm²; no bond to the surface; the search also met a lower product of a reaction, at -6.95 eV in r²SCAN+rVV10; its class is unchecked against measurements", "r²SCAN+rVV10": -0.13, "rev-vdW-DF2": -0.12, "RPBE-D3": -0.06, "HSE06-D3": -0.03, "ωB97M-V": -0.06}, {"member": "Cl2", "note": "0.8 per nm²; no bond to the surface; the search also met a lower product of a reaction, at -1.62 eV in r²SCAN+rVV10; its class is unchecked against measurements", "r²SCAN+rVV10": -0.18, "rev-vdW-DF2": -0.16, "RPBE-D3": -0.14, "HSE06-D3": -0.19, "ωB97M-V": -0.19}, {"member": "Br2", "note": "0.8 per nm²; no bond to the surface; its class is unchecked against measurements", "r²SCAN+rVV10": -0.21, "rev-vdW-DF2": -0.18, "RPBE-D3": -0.17, "HSE06-D3": -0.25, "ωB97M-V": -0.22}], "agreement": {"margin": 0.05, "all methods": {"on_each_member's_sign": {"agree": 2, "disagree": 0, "too_close_to_tell": 1}, "on_each_pair's_order": {"agree": 1, "disagree": 0, "too_close_to_tell": 2}}, "rev-vdW-DF2 against r²SCAN+rVV10": {"on_each_member's_sign": {"agree": 3, "disagree": 0}, "on_each_pair's_order": {"agree": 1, "disagree": 0, "too_close_to_tell": 2}, "mean_difference": 0.02, "mean_absolute_difference_as_percent_of_the_mean_size": 11.5, "mean_absolute_difference_in_changes_between_members_as_percent_of_their_mean_size": 25.0}, "RPBE-D3 against r²SCAN+rVV10": {"on_each_member's_sign": {"agree": 3, "disagree": 0}, "on_each_pair's_order": {"agree": 1, "disagree": 0, "too_close_to_tell": 2}, "mean_difference": 0.05, "mean_absolute_difference_as_percent_of_the_mean_size": 28.8, "mean_absolute_difference_in_changes_between_members_as_percent_of_their_mean_size": 37.5}, "HSE06-D3 against r²SCAN+rVV10": {"on_each_member's_sign": {"agree": 2, "disagree": 0, "too_close_to_tell": 1}, "on_each_pair's_order": {"agree": 1, "disagree": 0, "too_close_to_tell": 2}, "mean_difference": 0.0167, "mean_absolute_difference_as_percent_of_the_mean_size": 28.8, "mean_absolute_difference_in_changes_between_members_as_percent_of_their_mean_size": 175.0}, "ωB97M-V against r²SCAN+rVV10": {"on_each_member's_sign": {"agree": 3, "disagree": 0}, "on_each_pair's_order": {"agree": 1, "disagree": 0, "too_close_to_tell": 2}, "mean_difference": 0.0167, "mean_absolute_difference_as_percent_of_the_mean_size": 17.3, "mean_absolute_difference_in_changes_between_members_as_percent_of_their_mean_size": 100.0}}}]}